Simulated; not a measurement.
{"property": "migration barrier, by several methods", "host": "GaSb", "host_structure": "zinc-blende", "defect": "interstitial Zr", "charge": 1, "unpaired_electrons": 3, "definition": "The highest point of the lowest path that was found on which the guest can travel without end in at least one direction, counted from the defect's lowest form (a form is a relaxed local minimum), at a fixed charge and spin. As for diffusion in equilibrium, the path needn't pass through that form, though a guest that starts there has to get out of it first. The guest may take a host atom's site while that atom stays beside it (within 3.3 Å for the lowest form, unless the path has a lower one, and about 4.7 Å on the way, or 0.3 Å more in the larger cell). It leaves out the energy to form the defect, and any trapping at others. That path is r²SCAN's, for travel in all three dimensions. A rough first look in r²SCAN tried the charges +2, +1 and 0, and set aside 0, for which it had no lowest form that held its carriers. This one was taken as the lowest of the rest over part of the gap. It needn't be the stable one at a given Fermi level.", "in_every_method": "The structures are r²SCAN's, in fixed supercells on the host's r²SCAN lattice, and the other methods' values are at those. A method shares the doubts of those that it builds on. There is no zero-point, thermal or spin–orbit term, and the two functionals have no added dispersion term. The number of unpaired electrons is held. A charged cell has a uniform background, and no correction, which would nearly cancel in a barrier.", "check_against_measurements": "The measured barriers were of guests and vacancies, mostly in silicon, all under 2.1 eV, and none of a halogen. RPA+ and CCSD(T) came no nearer than r²SCAN. The search can miss a lower form or path, which no later method would mend, and a measured barrier can include trapping or be along a harder direction.", "methods": [{"method": "r²SCAN", "program": "dft", "how": "Plane-wave PAW DFT, on the host's r²SCAN lattice, with the supercell fixed and all atoms free. Forms were relaxed from many starts and joined by climbing-image elastic bands, in r²SCAN at 420 eV, in 64 sites with 2×2×2 k-points. The search then went on from its low forms and hops in 128 sites with one mean-value k-point. In all it took 135 relaxations and 64 bands in r²SCAN. r²SCAN's barrier is from single points on the deciding structures, at 520 eV with 2×2×2 k-points. Those runs were made earlier, and aren't among the times below.", "known_error": "It missed 20 measured barriers in covalent semiconductors by 0.11 eV on average (at worst 0.75 too low).", "doubts": ["Some of these results are doubtful; see the notes after them."], "barrier_eV": 1.91, "notes_on_the_results": {"doubts": ["If the spin changes on the way, to 1 unpaired electrons, the barrier in r²SCAN could be as low as 1.47 eV. The crossing between the spins wasn't calculated."]}}, {"method": "HSE06", "program": "dft", "how": "r²SCAN's value, plus the change from r²SCAN to HSE06 in self-consistent single points, in 64 sites at 520 eV with 2×2×2 k-points.", "known_error": "It missed 20 measured barriers in covalent semiconductors by 0.14 eV on average (at worst 0.76 too low).", "barrier_eV": 2.01}, {"method": "RPA+ on r²SCAN's orbitals", "program": "dft", "how": "r²SCAN's value, plus the change from r²SCAN to exact exchange with random-phase correlation and a local short-range correction, evaluated once on r²SCAN's orbitals. That is for the whole cell of 64 sites at 500 eV, without the cores' correlation, at the one k-point (½, ½, 0).", "known_error": "It missed 19 measured barriers in covalent semiconductors by 0.11 eV on average (at worst 0.78 too low). Another k-point moved its change by up to 0.24 eV in a test with a small gap, and by 0.03 or less in four others.", "barrier_eV": 1.94, "each_run_with_its_scf": ["92.0 minutes on 60 vCPUs, with 39 GiB", "124.2 minutes on 60 vCPUs, with 39 GiB"]}, {"method": "RPA+ on HSE06's orbitals", "program": "dft", "how": "HSE06's value, plus the change from HSE06 to exact exchange with random-phase correlation and a local short-range correction, evaluated once on HSE06's orbitals. That is for the whole cell of 64 sites at 500 eV, without the cores' correlation, at the one k-point (½, ½, 0).", "known_error": "It missed 20 measured barriers in covalent semiconductors by 0.11 eV on average (at worst 0.77 too low). Other k-points moved its change by up to 0.05 eV in five hops in Si and Ge.", "barrier_eV": 1.95, "each_run_with_its_scf": ["83.3 minutes on 60 vCPUs, with 56 GiB", "104.5 minutes on 60 vCPUs, with 56 GiB"]}, {"method": "CCSD(T) embedded in RPA+", "program": "dft", "how": "The value in RPA+ on HSE06's orbitals, plus the change when coupled cluster with singles, doubles and perturbative triples replaces it for a region around the defect, in the same cell and at the same k-point. It keeps about 8 to 11 virtual natural orbitals for each occupied one, with an MP2 correction for more. The rest of the crystal stays in RPA+.", "known_error": "It missed 20 measured barriers in covalent semiconductors by 0.11 eV on average (at worst 0.73 too low). A larger region or more virtual orbitals moved it by up to 0.03 eV in five simple closed-shell hops.", "why_null": "It wasn't run, since a region of whole shells, with all the nearest neighbours of the atoms that change, would have over about 33 occupied orbitals, the limit that was set for these machines' memory.", "barrier_eV": null}], "structures": {"about": "r²SCAN's places in the smaller cell, in Å, of the atoms near the change, at the minimum and then at the saddle, where like atoms are paired by nearness. The saddle needn't lie beside the minimum, so the arrows needn't show a single hop, and an atom's periodic image may be nearer to the guest than the place that is shown.", "unit_cell_ang": [[6.132, 0.0, 0.0], [0.0, 6.132, 0.0], [0.0, 0.0, 6.132]], "supercell_ang": [[0.0, 0.0, 12.265], [12.265, 0.0, 0.0], [0.0, 12.265, 0.0]], "atoms": ["Zr 0.00 0.00 0.00 → 0.77 -0.78 -0.77", "Ga -1.61 -1.60 -1.60 → -1.71 -1.61 -1.60", "Ga 1.60 1.61 -1.60 → 1.60 1.71 -1.60", "Ga 1.60 -1.60 1.61 → 1.60 -1.61 1.71", "Ga -1.61 1.60 1.61 → -1.50 1.50 1.50", "Sb 0.00 0.00 -3.13 → -0.06 0.06 -3.33", "Sb 0.00 -3.14 0.00 → -0.06 -3.34 0.07", "Sb 3.13 0.00 0.00 → 3.33 0.06 0.07", "Sb -0.01 3.14 0.01 → 0.00 3.09 0.00", "Sb -3.14 0.01 0.01 → -3.09 0.00 0.00", "Sb 0.00 0.00 3.14 → 0.00 -0.01 3.10"]}, "run_times": ["r²SCAN single point, in the DFT code, 2 runs (65 atoms): 68 to 69 s each on 16 vCPUs (AMD EPYC).", "HSE06 single point, in the DFT code, 2 runs (65 atoms): 614 to 1,076 s each on 16 vCPUs (AMD EPYC, Intel Xeon).", "RPA+ single point on r²SCAN's orbitals, in the DFT code, 2 runs (65 atoms): 5,521 to 7,454 s each on 60 vCPUs (Intel Xeon).", "RPA+ single point on HSE06's orbitals, in the DFT code, 2 runs (65 atoms): 4,999 to 6,272 s each on 60 vCPUs (Intel Xeon)."]}